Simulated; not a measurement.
{"film": "amorphous In–Ga oxide (In:Ga = 1:1)", "defect": "an oxygen vacancy", "series": "Oxygen vacancies in amorphous In–Ga oxide (In:Ga = 1:1), from site to site", "method": "Plane-wave PAW DFT in our DFT code, at the one k-point (¼, ¼, ¼) and at the film's own fixed lattice. r²SCAN found the structures, with the middle of a smooth cutoff at 330 eV in the searches and then at 540 eV. HSE06, DD-PBE0 and HISS are single points at those structures, at 510 eV. DD-PBE0 has 1/ε∞ = 0.275 of exact exchange, by the film's calculated ε∞, and HISS is a double range-separated hybrid. An even number of electrons was relaxed without spin, and then tested for a lower magnetic state in r²SCAN, but in the hybrids only at saddles with a narrow gap. \"HSE06, relaxed\" is no single point, but has each structure converged again in HSE06. At each charge DFT relaxed starting structures about the site, and for a full shell that stayed there a learned potential proposed more. The lowest form at the site was taken, which needn't be the lowest in the cell. Where hops were searched, it then settled, step by step, into any lower minimum that it reaches with its electrons kept, either over less than 0.2 eV or, if that minimum is no hop away, by a way no higher than its lowest hop. Values are for the settled form unless they say otherwise. A vacancy lies at that O site of the perfect film which is left over when all O are matched to those by the least movement, so it can move while trapped electrons stay on some of the same metals. An ionised one often settles at another site, and its main level then includes that move. Annealing, which wasn't done, would let an ionised one find lower sites and the glass close up further about it, and so raise its levels. A hop moves an O or H by over 1.5 Å to another site, or changes what an H is bonded to. It keeps any trapped electrons at every minimum and saddle on its way, and in r²SCAN has a barrier back of at least 0.15 eV. Its barrier is r²SCAN's highest saddle over the start, with no zero-point energy or correction for images. Where it has several, those within 0.1 eV of that one were tested too, and some lower ones, as where its prefactor is large. Its rate adds the waiting time over any of them that lengthens the wait by a quarter or more in some method. An untested one may still be the slowest. A rate is along that one way, and counts no time in any minimum but the start. A hop's end may fall further. A single hop may be undone, so these aren't the activation energies of diffusion. Climbing-image nudged elastic bands (NEBs) ran towards the likeliest neighbouring minima. A saddle was sought at each hump, and any that converged was relaxed down both sides, until saddles, or NEBs with no hump, joined the two ends, or a few rounds had run. The lowest hops found are given, with each sort of end in turn. Rates are from harmonic transition-state theory with quantum modes and no thermal expansion, times Skodje and Truhlar's tunnelling factor for a parabolic barrier. A prefactor is one saddle's rate divided by exp(−barrier/kT), so it includes the zero-point energy, which the barrier leaves out. Every method's rate has r²SCAN's prefactor, in which any other mode within 15 cm⁻¹ of zero counts as 15. The modes are the whole cell's, at the lower cutoff. Structures and charges are r²SCAN's. In, Ga and Zn count as bonded to O within 2.65, 2.35 and 2.5 Å, and to H within 2.45, 2.2 and 2.25. A bond to O is broken or made if it passes that by 0.15 Å on both sides. Coordinates are in Å from the O, the vacant site, the H or the middle of two H.", "film's_making": "The film is modelled by 8 cubic, periodic and stoichiometric cells of 180 atoms, with no surface and no hydrogen of their own. A learned potential cooled each from a melt, at 10 K/ps from 1,900 to 700 K, at no pressure. r²SCAN relaxed the cells to zero pressure, though a cube keeps a shear stress of about 1 GPa, and aged them: it put a vacancy (neutral, and +2) or a proton at each O, or a hydride beside each metal atom, relaxed, undid that and relaxed again, and kept any form that was over 0.04 eV lower with no O–O or metal–metal bond. A wider search can still find lower ones. A sputtered or ALD film isn't made so, and its structure may differ.", "known_errors": "At 34 sites r²SCAN's search was repeated with twice the effort and another seed. Of their 50 lowest barriers, 37 stayed within 0.05 eV. The rest moved by a median of 24%, and three several-fold, mostly as the defect began in another form. At the full cutoff and with opposite finite differences, 12 hops' r²SCAN prefactors moved by 0.08 of a decade (root mean square; 20%), but the harmonic approximation itself wasn't tested. Converged again in cells eight times as large, in r²SCAN at the lower cutoff, 61 barriers moved by 0.10 eV (root mean square; 12% of their mean), and most where the defect rearranges the film widely. Nine more had saddles whose filled level lay over r²SCAN's conduction edge or within 0.3 eV of it, and at least four of those ionised. Even with their electrons kept at the defect, the nine fell by 25% on average (17% in HSE06 at those structures), and two by over 75%. At the same structures, 31 r²SCAN barriers differed in VASP by 0.05 eV (root mean square; 6%). Against the RPA at the same structures, 36 barriers of defects with H were on average 12% lower in r²SCAN, and 7 to 8% in HSE06 and DD-PBE0, while HISS's scattered by 12%. For 24 of bare vacancies, the root mean square difference was 5% in HSE06 and DD-PBE0, 10% in r²SCAN and 14% in HISS. ", "lab_check": "We found no measured barrier or rate that is known to be this defect's, so these values are unchecked. Models of films' anneals and transistors' drift that were built on like calculations have missed their tests against measurements.", "cell": {"atoms": "In36 Ga36 O108", "side_Å": 13.21, "film's_density_g/cm³": 6.02}, "site": "cell 5, site 122 (In2Ga2), an O that was chosen at random, apart from its cell's others", "charges": [{"charge": "+2", "start": {"vacant_O_site_in_the_perfect_film,_which_isn't_the_chosen_one": {"its_metals_(and_how_many_O_each_has)": "Ga at 1.89 Å (4 O), Ga at 1.91 Å (5 O), Ga at 2.01 Å (5 O)", "Bader_charge_e": -1.32, "electron's_potential_energy_over_the_mean_at_O_eV": -0.03}}, "search": "23 relaxations at neighbouring places, 52 NEBs and 54 saddles", "hops": [{"hop": "the vacancy moves", "saddles_on_the_way": 2, "at_the_highest": "a rearrangement on the way", "film's_change": {"furthest_move": "O by 1.71 Å", "move_over_0.5_Å": "8 O, 1 Ga and 2 In", "bonds_broken": "2 In–O and 2 Ga–O", "bonds_made": "2 In–O and 3 Ga–O"}, "saddle": {"its_unstable_mode_moves_most": "O", "moving_O's_metals": "Ga at 1.87 Å (5 O), In at 2.12 Å (5 O), Ga at 2.29 Å (5 O), In at 2.63 Å (6 O)", "atoms_within_3.5_Å_of_the_moving_O_xyz": "O 0.00 0.00 0.00; Ga -1.54 1.00 -0.36; In 0.86 -1.92 -0.25; Ga 1.97 1.17 0.02; In -1.43 -1.20 1.84; O 2.60 -0.59 -0.06; O -2.68 0.07 0.76; O -1.13 2.42 0.94; O 1.22 2.38 -1.22; O 0.37 -1.14 2.82; O -1.29 2.28 -1.71; O 1.98 1.66 1.80; O -0.85 -3.05 0.57; In 0.07 2.03 2.68", "imaginary_wavenumber_cm⁻¹": 92}, "end": {"metals_about_the_emptied_site": "InGa2"}, "end_over_the_start_eV": {"r²SCAN": 0.92, "HSE06": 0.84, "DD-PBE0": 0.82, "HISS": 0.74, "HSE06, relaxed": 0.86}, "barrier_eV": {"r²SCAN": 1.11, "HSE06": 1.07, "DD-PBE0": 1.06, "HISS": 1.04, "HSE06, relaxed": 1.08}, "barrier's_range_across_methods": {"eV": 0.07, "percent_of_their_mean": 6}, "zero-point_change_eV": 0.01, "rates": {"100 °C": {"prefactor_THz": 7.7, "log10_of_the_rate_per_second": {"r²SCAN": -2.1, "HSE06": -1.5, "DD-PBE0": -1.4, "HISS": -1.2, "HSE06, relaxed": -1.7}, "range_in_decades": 0.9}, "250 °C": {"prefactor_THz": 8.9, "log10_of_the_rate_per_second": {"r²SCAN": 2.3, "HSE06": 2.7, "DD-PBE0": 2.7, "HISS": 2.9, "HSE06, relaxed": 2.5}, "range_in_decades": 0.6}, "400 °C": {"prefactor_THz": 9.5, "log10_of_the_rate_per_second": {"r²SCAN": 4.7, "HSE06": 5.0, "DD-PBE0": 5.0, "HISS": 5.2, "HSE06, relaxed": 4.9}, "range_in_decades": 0.5}}}, {"hop": "the vacancy moves", "saddles_on_the_way": 3, "film's_change": {"furthest_move": "O by 1.97 Å", "move_over_0.5_Å": "7 O and 2 Ga", "bonds_broken": "3 In–O and 2 Ga–O", "bonds_made": "3 In–O and 4 Ga–O"}, "saddle": {"its_unstable_mode_moves_most": "O", "moving_O's_metals": "Ga at 1.81 Å (4 O), In at 2.06 Å (5 O)", "atoms_within_3.5_Å_of_the_moving_O_xyz": "O 0.00 0.00 0.00; Ga 0.68 -0.33 -1.64; In 0.43 -1.23 1.60; In 1.44 2.27 -0.28; O -2.15 1.49 0.80; Ga -2.73 0.09 -0.28; O 0.38 -2.19 -1.63; O -0.36 2.44 -1.37; O 2.41 0.40 -1.68; Ga -1.21 -2.58 -0.80; O -1.40 -2.43 1.02; O 1.75 0.30 2.45; O -2.49 -1.44 -1.48; O 0.82 2.72 1.65; O 0.25 0.22 -3.33", "imaginary_wavenumber_cm⁻¹": 131}, "end": {"metals_about_the_emptied_site": "In2Ga"}, "end_over_the_start_eV": {"r²SCAN": 0.42, "HSE06": 0.47, "DD-PBE0": 0.49, "HISS": 0.61, "HSE06, relaxed": 0.46}, "barrier_eV": {"r²SCAN": 1.3, "HSE06": 1.44, "DD-PBE0": 1.47, "HISS": 1.6, "HSE06, relaxed": 1.45}, "barrier's_range_across_methods": {"eV": 0.3, "percent_of_their_mean": 21}, "zero-point_change_eV": -0.07, "rates": {"100 °C": {"prefactor_THz": 430.0, "log10_of_the_rate_per_second": {"r²SCAN": -2.9, "HSE06": -4.9, "DD-PBE0": -5.2, "HISS": -7.0, "HSE06, relaxed": -4.9}, "range_in_decades": 4.1}, "250 °C": {"prefactor_THz": 350.0, "log10_of_the_rate_per_second": {"r²SCAN": 2.0, "HSE06": 0.6, "DD-PBE0": 0.4, "HISS": -0.9, "HSE06, relaxed": 0.6}, "range_in_decades": 2.9}, "400 °C": {"prefactor_THz": 320.0, "log10_of_the_rate_per_second": {"r²SCAN": 4.8, "HSE06": 3.7, "DD-PBE0": 3.5, "HISS": 2.5, "HSE06, relaxed": 3.7}, "range_in_decades": 2.3}}}, {"hop": "the vacancy moves", "saddles_on_the_way": 4, "film's_change": {"furthest_move": "O by 3.02 Å", "move_over_0.5_Å": "5 O, 1 In and 2 Ga", "bonds_broken": "3 In–O and 2 Ga–O", "bonds_made": "5 In–O and 4 Ga–O"}, "saddle": {"its_unstable_mode_moves_most": "O", "moving_O's_metals": "Ga at 1.79 Å (4 O), Ga at 1.88 Å (5 O), Ga at 2.34 Å (5 O)", "atoms_within_3.5_Å_of_the_moving_O_xyz": "O 0.00 0.00 0.00; Ga 0.53 -1.12 1.29; Ga -1.47 0.93 -0.71; Ga -0.45 -1.85 -1.36; O -2.05 -0.89 -1.25; O 1.01 -2.35 -0.17; O -0.30 1.71 -2.00; O -0.91 -1.18 2.52; O -2.03 1.96 0.85; O 2.63 -0.08 -1.38; In 1.36 0.69 -2.78; O 0.75 -1.43 -2.77; O 1.96 -1.79 2.26", "imaginary_wavenumber_cm⁻¹": 95}, "end": {"metals_about_the_emptied_site": "In2Ga"}, "end_over_the_start_eV": {"r²SCAN": 1.04, "HSE06": 1.21, "DD-PBE0": 1.24, "HISS": 1.51, "HSE06, relaxed": 1.22}, "barrier_eV": {"r²SCAN": 1.38, "HSE06": 1.62, "DD-PBE0": 1.66, "HISS": 2.0, "HSE06, relaxed": 1.63}, "barrier's_range_across_methods": {"eV": 0.61, "percent_of_their_mean": 37}, "zero-point_change_eV": -0.08, "rates": {"100 °C": {"prefactor_THz": 21.0, "log10_of_the_rate_per_second": {"r²SCAN": -5.4, "HSE06": -8.5, "DD-PBE0": -9.2, "HISS": -13.6, "HSE06, relaxed": -8.7}, "range_in_decades": 8.3}, "250 °C": {"prefactor_THz": 14.0, "log10_of_the_rate_per_second": {"r²SCAN": -0.2, "HSE06": -2.4, "DD-PBE0": -2.9, "HISS": -6.1, "HSE06, relaxed": -2.5}, "range_in_decades": 5.9}, "400 °C": {"prefactor_THz": 12.0, "log10_of_the_rate_per_second": {"r²SCAN": 2.7, "HSE06": 1.0, "DD-PBE0": 0.6, "HISS": -1.9, "HSE06, relaxed": 0.9}, "range_in_decades": 4.6}}}]}, {"charge": "0", "start": {"vacant_O_site_in_the_perfect_film": {"its_metals_(and_how_many_O_each_has)": "Ga at 1.98 Å (5 O), Ga at 2.04 Å (5 O), In at 2.16 Å (5 O), In at 2.54 Å (5 O)", "Bader_charge_e": -1.31, "electron's_potential_energy_over_the_mean_at_O_eV": -0.16}, "trapped_electrons": {"of_the_highest_filled_level": "In with 4 O has 29% (and gains 0.79 e), Ga with 4 O has 9% (and gains 0.23 e)", "closest_of_those_metals": "In–Ga at 3.19 Å, against 3.37 in the perfect film"}}, "search": "15 relaxations at neighbouring places, 12 NEBs and 14 saddles", "ionising": "It can give electrons to the conduction band. In r²SCAN the lowest such way found has its top 0.04 eV over the start. That is only an upper bound, and has no rate, since the band lies well over its true edge at this k-point. That way is lower than any hop that was found at this charge, so in r²SCAN it would probably ionise first.", "hops": [{"hop": "the vacancy moves", "saddles_on_the_way": 1, "film's_change": {"furthest_move": "O by 3.29 Å", "move_over_0.5_Å": "5 O and 2 Ga", "bonds_broken": "1 In–O and 2 Ga–O", "bonds_made": "3 In–O and 4 Ga–O"}, "saddle": {"its_unstable_mode_moves_most": "O", "moving_O's_metals": "Ga at 1.81 Å (4 O), Ga at 1.93 Å (4 O), In at 2.24 Å (5 O)", "atoms_within_3.5_Å_of_the_moving_O_xyz": "O 0.00 0.00 0.00; Ga -1.29 -1.20 -0.40; Ga 1.00 1.27 -1.07; In 0.78 0.62 2.01; O 1.33 2.05 0.57; O -2.63 0.03 -0.85; O -0.70 -2.59 0.80; O 1.92 -1.16 1.77; In 1.95 -1.04 -2.29; O 0.17 1.85 -2.61; Ga -2.89 1.68 0.13; O -1.64 -2.66 -1.52; Ga 1.02 -2.76 1.87", "imaginary_wavenumber_cm⁻¹": 142}, "end": {"trapped_electrons": {"of_the_highest_filled_level": "Ga with 3 O has 18% (and gains 0.55 e), In with 4 O has 18% (and gains 0.63 e)", "closest_of_those_metals": "Ga–In at 2.50 Å, against 2.87 in the perfect film"}, "metals_about_the_emptied_site": "InGa2"}, "end_over_the_start_eV": {"r²SCAN": -0.7, "HSE06": -0.81, "DD-PBE0": -0.86, "HISS": -1.11, "HSE06, relaxed": -0.77}, "barrier_eV": {"r²SCAN": 1.32, "HSE06": 1.56, "DD-PBE0": 1.68, "HISS": 1.96, "HSE06, relaxed": 1.53}, "barrier's_range_across_methods": {"eV": 0.64, "percent_of_their_mean": 40}, "zero-point_change_eV": -0.05, "rates": {"100 °C": {"prefactor_THz": 36.0, "log10_of_the_rate_per_second": {"DD-PBE0": -9.1}}, "250 °C": {"prefactor_THz": 30.0, "log10_of_the_rate_per_second": {"DD-PBE0": -2.7}}, "400 °C": {"prefactor_THz": 28.0, "log10_of_the_rate_per_second": {"DD-PBE0": 0.9}}}, "notes": ["At the saddle, in r²SCAN, HSE06, HISS and relaxed HSE06, the highest filled level lies over the conduction edge or within 0.3 eV of it, so in a larger cell the band may take its electrons."]}]}], "note_on_the_runs": "A run of rough relaxations has up to four, with the time of all and the steps of the longest.", "run_times": ["rough r²SCAN relaxations of a search, in our DFT code, 12 runs (179 atoms): 162 to 668 s each on 8 vCPUs (AMD EPYC).", "rough r²SCAN bands, with their saddles and descents, in our DFT code, 64 runs (179 atoms): 180 to 2,517 s each on 8 vCPUs (AMD EPYC).", "r²SCAN saddle search and single point, in our DFT code, 5 runs (179 atoms): 220 to 370 s each on 8 vCPUs (AMD EPYC).", "single points in HSE06, DD-PBE0, HISS, with the search for lower states, in our DFT code, 8 runs (179 atoms): 38 to 134 s each on one H200.", "HSE06 saddle search and single point, in our DFT code, 4 runs (179 atoms): 27 to 74 s each on one H200.", "r²SCAN relaxation and single point, in our DFT code, 4 runs (179 atoms): 163 to 195 s each on 8 vCPUs (AMD EPYC).", "HSE06 relaxation and single point, in our DFT code, 4 runs (179 atoms): 21 to 25 s each on one H200.", "the whole cell's rough r²SCAN force constants, by finite differences, in our DFT code, 6 runs (179 atoms): 169 to 193 s each on one H200."]}